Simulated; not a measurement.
{"material": "R-3m RbDyS₂(0001) on I4/m Ga₂Te₅(100)", "family": "junctions of semiconductors and insulators", "design": {"substrate": "Ga2Te5", "film": "RbDyS2", "fit": 1}, "method": "One abrupt interface between two stoichiometric slabs in vacuum, at 0 K, with the film strained to the substrate. Indices are on the axes of each space group's standard setting. Each crystal was relaxed beforehand in r²SCAN+rVV10 in VASP. The learned potential PET-MAD ranked its faces and endings, and with D3 chose the arrangement, and but for magnetic metals and some other magnets set the film's thinning and inner displacements and each slab's far face, which DFT holds as they are. r²SCAN+rVV10 in our DFT code (PAW, 480 eV, dipole correction) relaxed up to 6 Å on each side of the interface, and the same atoms of each slab alone, for up to three pairs of endings. The values are those of the pair with the highest work of separation less the cost of its two cuts, which is the potential's less what the bare slabs gain in DFT. Band edges are those of the unstrained bulk crystals in HSE06, plus any spin–orbit shift from r²SCAN in VASP, lined up by the atoms' potentials in each slab's middle, and followed to the interface along any field there.", "check_against_measurements": {"summary": "The valence offsets were compared with published measurements on 103 pairs, whatever face was measured, and the conduction offsets on 40, many of them derived from measured gaps. They were 0.91 and 0.93 eV off (root mean square). Half of the valence offsets were within 0.38 eV, but 19 missed by over 1 eV, and the worst by 3.9 eV. Sorted afterwards, those with a face that is said to be made neutral by a partly filled plane, or with a warning of a field, did no better than predicting no change, and those with a gap of over 6 eV were about 1.2 eV off. The work and the dipole are unchecked. About a fifth of the library was added after this comparison: most of its magnets, ordered alloys and semimetals, every crystal of over 24 atoms, and those with Pr, Nd or a noble gas.", "properties": {"valence offset": {"bar": "missed, with a mean error in a change of 0.92 eV, against a bar of 0.35 and 1.76 for predicting no change", "least_change_taken_as_resolved": "0.95 eV"}, "conduction offset": {"bar": "missed, with a mean error in a change of 0.70 eV, against a bar of 0.35 and 1.42 for predicting no change", "least_change_taken_as_resolved": "0.95 eV"}}}, "known_limit": "Where our DFT code holds a lanthanide's 4f shell in the core, it uses pslibrary's PAW files with an added f projector. That projector was set by agreement with VASP, so a repeat in VASP isn't wholly independent.", "warnings": ["The 4f electrons of Dy are held in the core, as for a trivalent atom, by pslibrary's PAW files with an added f projector that was set by agreement with VASP.", "Nothing tests how far the two crystals would react in time, or whether this interface could be grown. Other faces, endings or oxygen contents can give very different values."], "caution": "Some of these results are doubtful; see the notes after them.", "substrate": {"formula": "Ga2Te5", "space_group": "I4/m", "lattice_lengths_A": [8.016, 8.016, 6.861], "face": "(100)", "cells_in_the_ending": 1, "outer_planes_before_relaxing": "Te₂, Ga₂Te at 1.5 Å, Te₂ at 2.9 Å", "on_the_relaxed_bare_face": "each element's outermost atom lies at a depth of 0.0 Å for Te and 1.4 Å for Ga", "hse06_gap_eV": 1.5, "r2scan_rvv10_gap_without_spin_orbit_coupling_eV": 1.18, "spin_orbit_coupling_included": true, "bare_ionisation_energy_eV": 5.89, "bare_electron_affinity_eV": 4.39}, "film": {"formula": "RbDyS2", "space_group": "R-3m", "lattice_lengths_A": [4.041, 4.041, 22.827], "face": "(0001)", "cells_in_the_ending": 2, "outer_planes_before_relaxing": "Rb, S₂ at 2.3 Å", "on_the_relaxed_bare_face": "each element's outermost atom lies at a depth of 0.0 Å for Rb, 2.0 Å for S and 3.5 Å for Dy", "note": "The lattice lengths are the unstrained crystal's, and the bare levels the strained film's.", "hse06_gap_eV": 3.14, "r2scan_rvv10_gap_without_spin_orbit_coupling_eV": 2.6, "spin_orbit_coupling_included": true, "bare_ionisation_energy_eV": 1.99, "bare_electron_affinity_eV": -1.15}, "fit": "4 cells of RbDyS₂(0001) on 1 of Ga₂Te₅(100), with [1-100] along [001], in 55.0 Å² and 90 atoms; the film is strained by −0.8% and −2.0% in the plane and +1.0% along its normal", "values": {"valence_offset_eV": 0.95, "conduction_offset_eV": 2.6, "work_of_separation_J_per_m2": 0.26, "shortest_distance_across_A": 3.67, "interface_dipole_eV": -2.94, "alignment": "staggered (type II), with the lower conduction edge in Ga₂Te₅ and the higher valence edge in RbDyS₂"}, "standard_errors": {}, "definitions": {"valence_offset_eV": "The film's valence edge less the substrate's.", "conduction_offset_eV": "The film's conduction edge less the substrate's.", "work_of_separation_J_per_m2": "The energy to part the interface into two relaxed slabs, with the film still strained.", "shortest_distance_across_A": "The shortest distance between an atom of the substrate and one of the film.", "interface_dipole_eV": "How far joining raises the film's levels against the substrate's, from where a common vacuum level puts them."}, "search": ["the learned potential PET-MAD, with D3's dispersion, relaxed 32 placings, and has a work of separation of 0.46 J/m² for this one", "Ga₂Te₅ ends, before relaxing and in one cell of its face, in Te₂, Ga₂Te at 1.5 Å, Te₂ at 2.9 Å", "RbDyS₂(0001) is made neutral by a partly filled outer plane, and ends, before relaxing and in 2 cells of its face, in Rb, S₂ at 2.3 Å", "the potential has no spin, and was given Y in place of Dy"], "other_endings": [], "bonding": "shortest distance across 3.67 Å (Rb–Te, the film's atom first); contacts within 1.17 times their covalent radii and 0.7 Å of both atoms' shortest: Rb–Te 5.5 per nm² at 3.67–3.96 Å", "structure": {"cell_A": [[6.861, 0.0, 0.0], [0.0, 8.016, 0.0], [0.0, 0.0, 61.44]], "symbols": "Te Te Ga Ga Te Te Te Te Te Ga Ga Te Te Te Te Te Ga Ga Te Te Te Te Te Ga Ga Te Te Te Te Te Ga Ga Te Te Te Te Te Ga Ga Te Te Te Rb S S Dy Dy S S Rb Rb S S Dy Dy S S Rb Rb S S Dy Dy S S Rb Rb S S Dy Dy S S Rb Rb S S Dy Dy S S Rb Rb S S Dy Dy S S Rb", "substrate_atoms": 42, "positions_from_the_learned_potential_A": [[3.43, 1.29, 6.69], [6.86, 6.47, 6.61], [1.67, 7.83, 8.02], [5.19, 7.83, 8.02], [3.43, 3.82, 8.3], [6.86, 1.38, 9.4], [3.43, 6.61, 9.62], [6.86, 5.33, 10.57], [3.43, 2.45, 10.71], [5.15, 4.01, 12.05], [1.72, 4.01, 12.05], [0.0, 0.0, 12.05], [3.43, 5.49, 13.42], [0.0, 2.64, 13.54], [3.43, 1.36, 14.58], [0.0, 6.53, 14.7], [1.72, 0.0, 16.06], [5.15, 0.0, 16.06], [3.43, 4.01, 16.06], [0.0, 1.48, 17.43], [3.43, 6.65, 17.55], [0.0, 5.37, 18.59], [3.43, 2.52, 18.71], [5.15, 4.01, 20.07], [1.72, 4.01, 20.07], [0.0, 0.0, 20.07], [3.43, 5.49, 21.43], [0.0, 2.64, 21.55], [3.43, 1.36, 22.59], [0.0, 6.53, 22.71], [1.72, 0.0, 24.08], [5.15, 0.0, 24.08], [3.43, 4.01, 24.08], [0.0, 1.54, 25.46], [3.43, 6.7, 25.57], [6.86, 5.4, 26.52], [3.44, 2.6, 26.82], [5.1, 4.18, 28.13], [1.76, 4.18, 28.12], [0.0, 0.06, 27.83], [3.43, 5.69, 29.44], [6.86, 2.74, 29.5], [1.99, 4.0, 54.83], [4.27, 4.0, 52.75], [0.84, 6.01, 52.76], [6.54, 4.0, 51.28], [3.15, 6.0, 51.25], [1.98, 4.0, 49.76], [5.44, 6.01, 49.75], [0.86, 6.01, 47.43], [4.29, 4.0, 47.43], [3.15, 6.01, 45.08], [6.58, 4.0, 45.08], [5.44, 6.01, 43.59], [2.01, 4.0, 43.59], [0.86, 6.01, 42.1], [4.3, 4.0, 42.1], [6.58, 4.0, 39.75], [3.15, 6.01, 39.75], [2.03, 4.0, 37.5], [5.43, 6.01, 37.49], [4.32, 4.0, 35.93], [0.86, 6.01, 35.96], [6.6, 4.0, 34.51], [3.16, 6.02, 34.49], [2.02, 3.99, 32.33], [1.99, 8.01, 54.83], [4.27, 8.01, 52.75], [0.84, 2.0, 52.76], [6.54, 8.01, 51.28], [3.15, 2.0, 51.25], [1.98, 8.01, 49.76], [5.44, 2.0, 49.75], [0.86, 2.0, 47.43], [4.29, 8.01, 47.43], [3.15, 2.0, 45.08], [6.58, 8.01, 45.08], [5.44, 2.0, 43.59], [2.01, 8.01, 43.59], [0.86, 2.0, 42.1], [4.3, 8.01, 42.1], [6.58, 8.01, 39.75], [3.15, 2.0, 39.75], [2.03, 8.01, 37.5], [5.44, 2.0, 37.49], [4.33, 8.01, 35.92], [0.86, 1.99, 35.96], [6.62, 8.01, 34.49], [3.17, 1.99, 34.48], [2.03, 0.01, 32.22]], "relaxed_positions_A": [[3.43, 1.29, 6.69], [6.86, 6.47, 6.61], [1.67, 7.83, 8.02], [5.19, 7.83, 8.02], [3.43, 3.82, 8.3], [6.86, 1.38, 9.4], [3.43, 6.61, 9.62], [6.86, 5.33, 10.57], [3.43, 2.45, 10.71], [5.15, 4.01, 12.05], [1.72, 4.01, 12.05], [0.0, 0.0, 12.05], [3.43, 5.49, 13.42], [0.0, 2.64, 13.54], [3.43, 1.36, 14.58], [0.0, 6.53, 14.7], [1.72, 0.0, 16.06], [5.15, 0.0, 16.06], [3.43, 4.01, 16.06], [0.0, 1.48, 17.43], [3.43, 6.65, 17.55], [0.0, 5.37, 18.59], [3.43, 2.52, 18.71], [5.15, 4.01, 20.07], [1.72, 4.01, 20.07], [0.0, 0.0, 20.07], [3.43, 5.49, 21.43], [0.0, 2.64, 21.55], [3.43, 1.36, 22.59], [0.0, 6.53, 22.71], [1.72, 0.0, 24.08], [5.15, 0.0, 24.08], [3.43, 4.01, 24.08], [0.0, 1.52, 25.44], [3.43, 6.68, 25.56], [6.85, 5.41, 26.55], [3.43, 2.59, 26.77], [5.1, 4.15, 28.13], [1.75, 4.15, 28.12], [-0.01, 0.03, 27.94], [3.42, 5.65, 29.42], [6.85, 2.69, 29.49], [1.98, 3.99, 54.89], [4.27, 3.99, 52.81], [0.84, 6.0, 52.82], [6.54, 3.99, 51.34], [3.15, 5.99, 51.31], [1.98, 3.99, 49.82], [5.43, 6.0, 49.81], [0.86, 6.0, 47.49], [4.29, 3.99, 47.49], [3.14, 6.0, 45.14], [6.58, 3.99, 45.14], [5.44, 6.0, 43.65], [2.01, 3.99, 43.65], [0.86, 6.0, 42.16], [4.29, 3.99, 42.16], [6.58, 3.99, 39.81], [3.15, 6.0, 39.81], [2.03, 3.99, 37.48], [5.44, 6.0, 37.48], [4.33, 3.99, 35.95], [0.87, 6.0, 35.97], [6.61, 3.99, 34.5], [3.17, 6.0, 34.49], [2.05, 3.97, 32.38], [1.98, 8.0, 54.89], [4.27, 8.0, 52.81], [0.84, 1.99, 52.82], [6.54, 8.0, 51.34], [3.15, 1.99, 51.31], [1.98, 8.0, 49.82], [5.43, 1.99, 49.81], [0.86, 1.99, 47.49], [4.29, 8.0, 47.49], [3.14, 1.99, 45.14], [6.58, 8.0, 45.14], [5.44, 1.99, 43.65], [2.01, 8.0, 43.65], [0.86, 1.99, 42.16], [4.29, 8.0, 42.16], [6.58, 8.0, 39.81], [3.15, 1.99, 39.81], [2.03, 8.0, 37.48], [5.44, 1.99, 37.48], [4.33, 8.0, 35.95], [0.87, 1.99, 35.97], [6.62, 8.0, 34.49], [3.17, 1.98, 34.49], [2.05, -0.02, 32.3]], "largest_force_eV_per_A": 0.015}, "notes_on_the_results": {"warnings": ["Alone, the slab of RbDyS₂ has states deep in its gap, as a face that isn't fully reconstructed does. Its bare levels, the dipole and the work may therefore be far from a real surface's, and so may the line-up where the crystals hardly bond.", "The joined cell has next to no gap in r²SCAN, so the offsets depend on how the states there are filled."]}, "run_times": ["structure search with the learned potential PET-MAD and D3 (90 atoms): 148 s on 16 vCPUs (AMD EPYC).", "r²SCAN+rVV10 potentials and edges of a bulk crystal in our DFT code, 2 runs (4 to 7 atoms): 4 to 7 s each on 16 vCPUs (AMD EPYC, Intel Xeon).", "HSE06 band edges of a bulk crystal in our DFT code (7 atoms): 8 s on 16 vCPUs (AMD EPYC).", "HSE06 band edges of a bulk crystal in our DFT code (4 atoms): 16 s on 16 vCPUs (AMD EPYC).", "r²SCAN+rVV10 relaxation of a slab in our DFT code, 3 runs (42 to 90 atoms): 33 to 810 s each on 16 vCPUs (AMD EPYC, Intel Xeon).", "r²SCAN+rVV10 single point of a slab in our DFT code, 3 runs (42 to 90 atoms): 38 to 602 s each on 16 vCPUs (AMD EPYC, Intel Xeon)."]}